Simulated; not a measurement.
{"material": "Pnma Sb₂S₃(100) on F-43m YNiBi(110)", "family": "junctions of semiconductors and insulators", "design": {"substrate": "YNiBi", "film": "Sb2S3", "fit": 1}, "method": "One abrupt interface between two stoichiometric slabs in vacuum, at 0 K, with the film strained to the substrate. Indices are on the axes of each space group's standard setting. Each crystal was relaxed beforehand in r²SCAN+rVV10 in VASP. The learned potential PET-MAD ranked its faces and endings, and with D3 chose the arrangement, and but for magnetic metals and some other magnets set the film's thinning and inner displacements and each slab's far face, which DFT holds as they are. r²SCAN+rVV10 in our DFT code (PAW, 480 eV, dipole correction) relaxed up to 6 Å on each side of the interface, and the same atoms of each slab alone, for up to three pairs of endings. The values are those of the pair with the highest work of separation less the cost of its two cuts, which is the potential's less what the bare slabs gain in DFT. Band edges are those of the unstrained bulk crystals in HSE06, plus any spin–orbit shift from r²SCAN in VASP, lined up by the atoms' potentials in each slab's middle, and followed to the interface along any field there.", "check_against_measurements": {"summary": "The valence offsets were compared with published measurements on 103 pairs, whatever face was measured, and the conduction offsets on 40, many of them derived from measured gaps. They were 0.91 and 0.93 eV off (root mean square). Half of the valence offsets were within 0.38 eV, but 19 missed by over 1 eV, and the worst by 3.9 eV. Sorted afterwards, those with a face that is said to be made neutral by a partly filled plane, or with a warning of a field, did no better than predicting no change, and those with a gap of over 6 eV were about 1.2 eV off. The work and the dipole are unchecked. About a fifth of the library was added after this comparison: most of its magnets, ordered alloys and semimetals, every crystal of over 24 atoms, and those with Pr, Nd or a noble gas.", "properties": {"valence offset": {"bar": "missed, with a mean error in a change of 0.92 eV, against a bar of 0.35 and 1.76 for predicting no change", "least_change_taken_as_resolved": "0.95 eV"}, "conduction offset": {"bar": "missed, with a mean error in a change of 0.70 eV, against a bar of 0.35 and 1.42 for predicting no change", "least_change_taken_as_resolved": "0.95 eV"}}}, "known_limit": "Our DFT code often warns that a k-mesh, which is shifted off Γ, lacks the crystal's symmetry. For 107 bulk crystals with that warning, the HSE06 gaps were within 0.1 eV of VASP's. Its effect on the slabs is untested.", "warnings": ["Spin–orbit coupling may close or invert YNiBi's gap, which these edges don't allow for, so they may be out by a few tenths of an eV.", "Nothing tests how far the two crystals would react in time, or whether this interface could be grown. Other faces, endings or oxygen contents can give very different values."], "caution": "Some of these results are doubtful; see the notes after them.", "substrate": {"formula": "YNiBi", "space_group": "F-43m", "lattice_lengths_A": [6.427, 6.427, 6.427], "face": "(110)", "cells_in_the_ending": 1, "outer_planes_before_relaxing": "YNiBi, YNiBi at 2.3 Å", "on_the_relaxed_bare_face": "each element's outermost atom lies at a depth of 0.0 Å for Bi, 0.2 Å for Y and 0.4 Å for Ni", "hse06_gap_eV": 0.22, "r2scan_rvv10_gap_without_spin_orbit_coupling_eV": 0.3, "spin_orbit_coupling_included": true, "bare_ionisation_energy_eV": 3.66, "bare_electron_affinity_eV": 3.45}, "film": {"formula": "Sb2S3", "space_group": "Pnma", "lattice_lengths_A": [11.443, 3.839, 11.22], "face": "(100)", "cells_in_the_ending": 1, "outer_planes_before_relaxing": "S, SbS at 0.8 Å, SbS at 1.9 Å, SbS at 2.8 Å", "on_the_relaxed_bare_face": "each element's outermost atom lies at a depth of 0.0 Å for S and 0.7 Å for Sb", "note": "The lattice lengths are the unstrained crystal's, and the bare levels the strained film's.", "hse06_gap_eV": 1.78, "r2scan_rvv10_gap_without_spin_orbit_coupling_eV": 1.47, "spin_orbit_coupling_included": true, "bare_ionisation_energy_eV": 5.81, "bare_electron_affinity_eV": 4.03}, "fit": "2 cells of Sb₂S₃(100) on 3 of YNiBi(110), with [010] along [1-1-2], in 87.6 Å² and 170 atoms; the film is strained by +2.5% and −0.8% in the plane and −0.9% along its normal", "values": {"valence_offset_eV": -1.1, "conduction_offset_eV": 0.47, "work_of_separation_J_per_m2": 1.33, "shortest_distance_across_A": 2.15, "interface_dipole_eV": 1.05, "alignment": "straddling (type I), with the lower conduction edge in YNiBi and the higher valence edge in YNiBi"}, "standard_errors": {}, "definitions": {"valence_offset_eV": "The film's valence edge less the substrate's.", "conduction_offset_eV": "The film's conduction edge less the substrate's.", "work_of_separation_J_per_m2": "The energy to part the interface into two relaxed slabs, with the film still strained.", "shortest_distance_across_A": "The shortest distance between an atom of the substrate and one of the film.", "interface_dipole_eV": "How far joining raises the film's levels against the substrate's, from where a common vacuum level puts them."}, "search": ["the learned potential PET-MAD, with D3's dispersion, relaxed 32 placings, and has a work of separation of 1.25 J/m² for this one", "YNiBi ends, before relaxing and in one cell of its face, in YNiBi, YNiBi at 2.3 Å", "Sb₂S₃ ends, before relaxing and in one cell of its face, in S, SbS at 0.8 Å, SbS at 1.9 Å, SbS at 2.8 Å"], "other_endings": [], "bonding": "shortest distance across 2.15 Å (S–Ni, the film's atom first); contacts within 1.17 times their covalent radii and 0.7 Å of both atoms' shortest: S–Ni 2.3 per nm² at 2.15–2.31 Å, Sb–Ni 2.3 per nm² at 2.44–2.53 Å, S–Y 4.6 per nm² at 2.65–2.73 Å, S–Bi 1.1 per nm² at 2.77 Å, Sb–Bi 1.1 per nm² at 3.35 Å", "structure": {"cell_A": [[4.545, 6.427, 0.0], [-9.09, 6.427, 0.0], [0.0, 0.0, 57.6]], "symbols": "Y Ni Bi Y Ni Bi Y Ni Bi Y Ni Bi Y Ni Bi Y Ni Bi Y Ni Bi Y Ni Bi Y Ni Bi Y Ni Bi Y Ni Bi Y Ni Bi Y Ni Bi Y Ni Bi Y Ni Bi Y Ni Bi Y Ni Bi Y Ni Bi Y Ni Bi Y Ni Bi Y Ni Bi Y Ni Bi Y Ni Bi Y Ni Bi Y Ni Bi Y Ni Bi Y Ni Bi Y Ni Bi Y Ni Bi Y Ni Bi S Sb S S Sb Sb S S Sb S S Sb S S Sb Sb S S Sb S S Sb S S Sb Sb S S Sb S S Sb S S Sb Sb S S Sb S S Sb S S Sb Sb S S Sb S S Sb S S Sb Sb S S Sb S S Sb S S Sb Sb S S Sb S S Sb S S Sb Sb S S Sb S", "substrate_atoms": 90, "positions_from_the_learned_potential_A": [[-2.28, 9.63, 6.83], [-4.55, 7.96, 6.98], [-2.27, 6.47, 6.66], [-4.55, 6.43, 9.05], [-2.27, 11.25, 9.04], [-4.55, 9.66, 9.07], [-2.27, 9.64, 11.34], [-4.54, 8.03, 11.34], [-2.27, 6.43, 11.34], [-4.54, 6.43, 13.62], [-2.27, 11.25, 13.62], [-4.54, 9.64, 13.62], [-2.27, 9.64, 15.89], [-4.54, 8.03, 15.89], [-2.27, 6.43, 15.89], [-4.54, 6.43, 18.16], [-2.27, 11.25, 18.16], [-4.54, 9.64, 18.16], [-2.27, 9.64, 20.43], [-4.54, 8.03, 20.43], [-2.27, 6.43, 20.43], [-4.54, 6.42, 22.74], [-6.81, 4.84, 22.68], [-4.57, 9.63, 22.7], [-2.24, 9.62, 24.87], [-4.57, 8.0, 25.03], [-2.28, 6.46, 25.1], [-4.61, 6.56, 27.5], [-2.21, 11.2, 27.11], [-4.52, 9.92, 27.01], [-6.82, 9.63, 6.83], [-0.0, 1.53, 6.98], [-6.82, 6.47, 6.66], [-4.55, 12.85, 9.05], [2.27, 4.82, 9.04], [-0.0, 3.23, 9.07], [-6.82, 9.64, 11.34], [0.0, 1.61, 11.34], [-6.82, 6.43, 11.34], [0.0, 0.0, 13.62], [2.27, 4.82, 13.62], [0.0, 3.21, 13.62], [2.27, 3.21, 15.89], [0.0, 1.61, 15.89], [-6.82, 6.43, 15.89], [0.0, 0.0, 18.16], [2.27, 4.82, 18.16], [0.0, 3.21, 18.16], [2.27, 3.21, 20.43], [0.0, 1.61, 20.43], [-6.82, 6.43, 20.43], [-9.09, 6.43, 22.73], [2.28, 4.84, 22.7], [0.0, 3.2, 22.69], [2.21, 3.24, 24.96], [-0.01, 1.62, 25.05], [-6.82, 6.45, 25.04], [0.19, 0.28, 27.61], [2.3, 4.94, 27.22], [-0.01, 3.42, 27.29], [-2.28, 3.21, 6.83], [-0.0, 7.96, 6.98], [2.27, 6.47, 6.66], [-0.0, 6.43, 9.05], [-2.27, 4.82, 9.04], [-4.55, 3.23, 9.07], [-2.27, 3.21, 11.34], [-0.0, 8.03, 11.34], [2.27, 6.43, 11.34], [0.0, 6.43, 13.62], [-2.27, 4.82, 13.62], [-4.54, 3.21, 13.62], [-2.27, 3.21, 15.89], [-0.0, 8.03, 15.89], [2.27, 6.43, 15.89], [0.0, 6.43, 18.16], [-2.27, 4.82, 18.16], [0.0, 9.64, 18.16], [-2.27, 3.21, 20.43], [-0.0, 8.03, 20.43], [2.27, 6.43, 20.43], [-0.01, 6.4, 22.71], [-2.28, 4.83, 22.7], [0.02, 9.62, 22.68], [-2.21, 3.25, 24.96], [0.04, 7.96, 24.96], [2.28, 6.47, 24.99], [-0.06, 6.58, 27.53], [-2.36, 4.81, 27.41], [-4.5, 3.25, 27.0], [-0.17, 2.93, 50.94], [0.02, 0.39, 50.28], [-3.6, 2.94, 50.18], [-6.41, 7.34, 49.16], [-1.59, 3.93, 49.0], [-5.79, 4.5, 48.33], [-0.69, 0.89, 48.01], [-3.58, 5.34, 47.3], [-7.24, 7.95, 46.93], [-6.96, 5.32, 46.28], [-1.32, 3.73, 45.28], [-3.86, 3.11, 44.64], [-0.22, 0.55, 44.34], [-4.15, 5.74, 43.53], [-0.07, 2.86, 43.25], [-7.14, 5.42, 42.65], [-3.06, 2.55, 42.38], [-7.01, 7.74, 41.57], [-3.34, 5.19, 41.27], [-5.89, 4.55, 40.63], [-0.21, 2.95, 39.6], [0.07, 0.37, 38.97], [-3.59, 2.91, 38.68], [-6.47, 7.36, 37.85], [-1.46, 3.82, 37.58], [-5.76, 4.47, 36.98], [-0.74, 0.91, 36.71], [-3.62, 5.36, 35.89], [-7.28, 7.92, 35.6], [-7.01, 5.34, 34.95], [-1.33, 3.91, 33.89], [-4.0, 3.48, 33.15], [-0.3, 0.63, 33.02], [-4.12, 5.73, 31.98], [-0.11, 2.97, 31.96], [-3.42, 11.97, 30.95], [-3.04, 2.67, 30.95], [-7.61, 7.61, 29.73], [-2.87, 5.02, 29.9], [-6.26, 4.7, 29.22], [2.11, 6.14, 50.94], [2.3, 3.6, 50.28], [-1.33, 6.16, 50.18], [-4.13, 10.56, 49.16], [0.68, 7.14, 49.0], [-3.52, 7.71, 48.33], [1.58, 4.1, 48.01], [-1.31, 8.56, 47.3], [-4.97, 11.16, 46.93], [-4.68, 8.54, 46.28], [0.95, 6.95, 45.28], [-1.59, 6.32, 44.64], [2.06, 3.77, 44.34], [-1.88, 8.95, 43.53], [2.2, 6.07, 43.25], [-4.87, 8.64, 42.65], [-0.79, 5.76, 42.38], [-4.73, 10.96, 41.57], [-1.07, 8.4, 41.27], [-3.62, 7.76, 40.63], [2.06, 6.16, 39.6], [2.34, 3.59, 38.97], [-1.31, 6.12, 38.68], [-4.2, 10.58, 37.85], [0.81, 7.03, 37.58], [-3.49, 7.68, 36.98], [1.53, 4.13, 36.71], [-1.35, 8.57, 35.89], [-5.01, 11.13, 35.6], [-4.74, 8.56, 34.95], [0.8, 7.01, 34.04], [-1.64, 6.49, 33.29], [2.12, 3.73, 32.97], [-1.87, 9.1, 32.24], [2.05, 6.12, 32.17], [-5.91, 10.66, 29.59], [-0.72, 5.8, 30.94], [2.33, 6.58, 28.76], [-1.39, 8.64, 29.89], [-3.74, 7.91, 29.59]], "relaxed_positions_A": [[-2.28, 9.63, 6.83], [-4.55, 7.96, 6.98], [-2.27, 6.47, 6.66], [-4.55, 6.43, 9.05], [-2.27, 11.25, 9.04], [-4.55, 9.66, 9.07], [-2.27, 9.64, 11.34], [-4.54, 8.03, 11.34], [-2.27, 6.43, 11.34], [-4.54, 6.43, 13.62], [-2.27, 11.25, 13.62], [-4.54, 9.64, 13.62], [-2.27, 9.64, 15.89], [-4.54, 8.03, 15.89], [-2.27, 6.43, 15.89], [-4.54, 6.43, 18.16], [-2.27, 11.25, 18.16], [-4.54, 9.64, 18.16], [-2.27, 9.64, 20.43], [-4.54, 8.03, 20.43], [-2.27, 6.43, 20.43], [-4.54, 6.42, 22.73], [-6.8, 4.83, 22.67], [-4.57, 9.63, 22.71], [-2.19, 9.57, 24.82], [-4.57, 8.02, 25.03], [-2.31, 6.42, 25.09], [-4.67, 6.44, 27.43], [-2.25, 11.18, 27.06], [-4.47, 9.87, 26.93], [-6.82, 9.63, 6.83], [-0.0, 1.53, 6.98], [-6.82, 6.47, 6.66], [-4.55, 12.85, 9.05], [2.27, 4.82, 9.04], [-0.0, 3.23, 9.07], [-6.82, 9.64, 11.34], [0.0, 1.61, 11.34], [-6.82, 6.43, 11.34], [0.0, 0.0, 13.62], [2.27, 4.82, 13.62], [0.0, 3.21, 13.62], [2.27, 3.21, 15.89], [0.0, 1.61, 15.89], [-6.82, 6.43, 15.89], [0.0, 0.0, 18.16], [2.27, 4.82, 18.16], [0.0, 3.21, 18.16], [2.27, 3.21, 20.43], [0.0, 1.61, 20.43], [-6.82, 6.43, 20.43], [-9.09, 6.42, 22.72], [2.27, 4.82, 22.71], [-0.0, 3.19, 22.68], [2.17, 3.2, 24.97], [-0.0, 1.59, 25.01], [-6.84, 6.42, 25.01], [0.22, 0.27, 27.67], [2.43, 4.88, 27.24], [-0.0, 3.38, 27.32], [-2.28, 3.21, 6.83], [-0.0, 7.96, 6.98], [2.27, 6.47, 6.66], [-0.0, 6.43, 9.05], [-2.27, 4.82, 9.04], [-4.55, 3.23, 9.07], [-2.27, 3.21, 11.34], [0.0, 8.03, 11.34], [2.27, 6.43, 11.34], [0.0, 6.43, 13.62], [-2.27, 4.82, 13.62], [-4.54, 3.21, 13.62], [-2.27, 3.21, 15.89], [0.0, 8.03, 15.89], [2.27, 6.43, 15.89], [0.0, 6.43, 18.16], [-2.27, 4.82, 18.16], [0.0, 9.64, 18.16], [-2.27, 3.21, 20.43], [0.0, 8.03, 20.43], [2.27, 6.43, 20.43], [0.0, 6.4, 22.72], [-2.27, 4.82, 22.72], [0.05, 9.61, 22.67], [-2.21, 3.2, 24.97], [0.05, 7.94, 24.95], [2.33, 6.4, 25.01], [-0.03, 6.53, 27.41], [-2.36, 4.85, 27.38], [-4.5, 3.21, 27.04], [-0.26, 2.89, 50.95], [-0.07, 0.35, 50.29], [-3.7, 2.91, 50.18], [-6.5, 7.31, 49.17], [-1.69, 3.89, 49.0], [-5.89, 4.46, 48.33], [-0.78, 0.85, 48.01], [-3.68, 5.31, 47.31], [-7.33, 7.91, 46.94], [-7.05, 5.29, 46.28], [-1.42, 3.7, 45.28], [-3.96, 3.07, 44.65], [-0.31, 0.52, 44.34], [-4.25, 5.7, 43.54], [-0.17, 2.82, 43.26], [-7.23, 5.39, 42.66], [-3.16, 2.51, 42.39], [-7.1, 7.71, 41.58], [-3.44, 5.15, 41.28], [-5.99, 4.51, 40.64], [-0.31, 2.91, 39.61], [-0.02, 0.34, 38.98], [-3.68, 2.87, 38.68], [-6.56, 7.33, 37.86], [-1.56, 3.78, 37.58], [-5.86, 4.43, 36.98], [-0.84, 0.88, 36.71], [-3.72, 5.32, 35.9], [-7.38, 7.88, 35.6], [-7.1, 5.31, 34.96], [-1.46, 3.94, 33.89], [-3.87, 3.65, 33.09], [-0.3, 0.65, 33.12], [-4.02, 5.9, 31.7], [-0.13, 2.99, 32.0], [-3.48, 11.97, 30.99], [-3.07, 2.69, 30.88], [-7.7, 7.65, 29.86], [-2.7, 4.93, 29.8], [-6.37, 4.76, 29.17], [2.01, 6.1, 50.95], [2.2, 3.57, 50.29], [-1.43, 6.12, 50.18], [-4.23, 10.52, 49.17], [0.59, 7.11, 49.0], [-3.62, 7.68, 48.33], [1.49, 4.06, 48.01], [-1.41, 8.52, 47.31], [-5.06, 11.13, 46.94], [-4.78, 8.5, 46.28], [0.86, 6.91, 45.28], [-1.69, 6.29, 44.65], [1.96, 3.73, 44.34], [-1.98, 8.92, 43.54], [2.1, 6.04, 43.26], [-4.96, 8.6, 42.66], [-0.88, 5.73, 42.39], [-4.83, 10.92, 41.58], [-1.16, 8.37, 41.28], [-3.72, 7.72, 40.64], [1.96, 6.12, 39.61], [2.25, 3.55, 38.98], [-1.41, 6.09, 38.68], [-4.29, 10.54, 37.86], [0.71, 7.0, 37.58], [-3.58, 7.64, 36.98], [1.44, 4.09, 36.71], [-1.44, 8.54, 35.9], [-5.11, 11.1, 35.6], [-4.83, 8.52, 34.96], [0.74, 7.27, 33.97], [-1.71, 6.78, 33.14], [2.01, 3.83, 33.1], [-2.04, 9.12, 32.11], [2.03, 6.19, 32.22], [-6.07, 10.86, 29.66], [-0.62, 5.82, 30.96], [2.29, 6.67, 28.69], [-1.73, 8.69, 29.71], [-4.22, 8.41, 29.27]], "largest_force_eV_per_A": 0.059}, "notes_on_the_results": {"warnings": ["The joined cell has rearranged, moving an atom of S in Sb₂S₃ by 3.3 Å, and another search could end elsewhere.", "The crystals have begun to react or mix, and the values include that. These atoms have lost at least half of their shortest bonds to their own crystal, and are bonded to the other: 1 S of Sb₂S₃ (from Sb to Ni)."]}, "run_times": ["structure search with the learned potential PET-MAD and D3 (170 atoms): 430 s on 16 vCPUs (AMD EPYC).", "r²SCAN+rVV10 potentials and edges of a bulk crystal in our DFT code, 2 runs (3 to 20 atoms): 6 to 10 s each on 16 vCPUs (AMD EPYC).", "HSE06 band edges of a bulk crystal in our DFT code, 2 runs (3 to 20 atoms): 12 to 18 s each on 16 vCPUs (AMD EPYC).", "r²SCAN+rVV10 relaxation of a slab in our DFT code, 3 runs (80 to 170 atoms): 50 to 878 s each on 16 vCPUs (AMD EPYC).", "r²SCAN+rVV10 single point of a slab in our DFT code, 3 runs (80 to 170 atoms): 56 to 853 s each on 16 vCPUs (AMD EPYC)."]}